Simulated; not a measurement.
{"material": "Pm-3n V₃Sb(100) on Fm-3m ScN(100)", "family": "metals on semiconductors and insulators", "design": {"substrate": "ScN", "film": "V3Sb", "fit": 1}, "method": "One abrupt interface between two stoichiometric slabs in vacuum, at 0 K, with the film strained to the substrate. Indices are on the axes of each space group's standard setting. Each crystal was relaxed beforehand in r²SCAN+rVV10 in VASP. The learned potential PET-MAD ranked its faces and endings, and with D3 chose the arrangement, and but for magnetic metals and some other magnets set the film's thinning and inner displacements and each slab's far face, which DFT holds as they are. r²SCAN+rVV10 in our DFT code (PAW, 480 eV, dipole correction) relaxed up to 6 Å on each side of the interface, and the same atoms of each slab alone, for up to three pairs of endings. The values are those of the pair with the highest work of separation less the cost of its two cuts, which is the potential's less what the bare slabs gain in DFT. Band edges are those of the unstrained bulk crystals in HSE06, plus any spin–orbit shift from r²SCAN in VASP, lined up by the atoms' potentials in each slab's middle, and followed to the interface along any field there.", "check_against_measurements": {"summary": "The barriers were compared with published measurements on 249 pairs, whatever face was measured and with a pair's two barriers related by its measured gap, and were 0.45 eV off for electrons and 0.53 for holes (root mean square), with the largest misses on wide gaps. Their differences between two substrates under one metal beat predicting none, though for electrons only narrowly without the gaps of over 5 eV, but those between two metals on one substrate didn't: they were 0.44 eV off against 0.38, though 70% of those measured at 0.2 eV or more had the right sign. The works were compared with those of 62 pairs, mostly from liquid drops on ceramics or glass and then raised by 28% (the median by which the solid metals' calculated surface energies exceed their liquids' measured surface tensions), and were 0.76 J/m² too high on average, most of all on nitrides, SiC and diamond, and their differences were worse than predicting none (1.04 against 0.54 J/m²). The dipole is unchecked. Where two metals' barriers were calculated to differ by 0.65 eV or more, the measured difference was typically a third of that, so a ranking of metals is the calculation's, and may not hold in real contacts. The 25 electron barriers that were calculated at 0.6 eV or less, with 1.5 eV or more for holes, were 0.5 eV too low on average. About a fifth of the library was added after this comparison: most of its magnets, ordered alloys and semimetals, every crystal of over 24 atoms, and those with Pr, Nd or a noble gas. Eleven electron barriers with those metals, seven of them Cr's, were then 0.77 eV off, or 0.43 without Cr on BN, which was 2.2 eV too low. Three more were stopped unfinished.", "properties": {"electron barrier": {"bar": "missed, with an error in a change of substrate of 0.63 eV, against a bar of 0.40 and 1.31 for predicting no change", "least_change_taken_as_resolved": "0.65 eV"}, "hole barrier": {"bar": "missed, with an error in a change of substrate of 0.80 eV, against a bar of 0.40 and 1.71 for predicting no change", "least_change_taken_as_resolved": "0.8 eV"}}, "failed": {"a barrier's change between two metals on one substrate": "an error of 0.44 eV, against a bar of 0.40 and 0.38 for predicting no change", "work of separation": "an error in a change of 1.04 J/m², against a bar of 0.45 and 0.54 for predicting no change"}}, "known_limit": "Against measurements of liquid metals on crystals with a gap, this method's works of separation did worse than predicting no change. They are those of ideal, clean faces, and can be many times the measured ones, above all on diamond, SiC and nitrides. Our DFT code often warns that a k-mesh, which is shifted off Γ, lacks the crystal's symmetry. For 107 bulk crystals with that warning, the HSE06 gaps were within 0.1 eV of VASP's. Its effect on the slabs is untested.", "warnings": ["Nothing tests how far the two crystals would react in time, or whether this interface could be grown. Other faces, endings or oxygen contents can give very different values."], "caution": "Some of these results are doubtful; see the notes after them.", "substrate": {"formula": "ScN", "space_group": "Fm-3m", "lattice_lengths_A": [4.503, 4.503, 4.503], "face": "(100)", "cells_in_the_ending": 1, "outer_planes_before_relaxing": "ScN, ScN at 2.3 Å", "on_the_relaxed_bare_face": "each element's outermost atom lies at a depth of 0.0 Å for N and 0.0 Å for Sc", "hse06_gap_eV": 0.92, "r2scan_rvv10_gap_without_spin_orbit_coupling_eV": 0.32, "spin_orbit_coupling_included": false, "bare_ionisation_energy_eV": 4.23, "bare_electron_affinity_eV": 3.3}, "film": {"formula": "V3Sb", "space_group": "Pm-3n", "lattice_lengths_A": [4.899, 4.899, 4.899], "face": "(100)", "cells_in_the_ending": 1, "outer_planes_before_relaxing": "V, V₂Sb at 1.2 Å, V at 2.4 Å", "on_the_relaxed_bare_face": "each element's outermost atom lies at a depth of 0.0 Å for V and 0.9 Å for Sb", "note": "The lattice lengths are the unstrained crystal's, and the bare levels the strained film's.", "bare_work_function_eV": 3.53}, "fit": "2 cells of V₃Sb(100) on 5 of ScN(100), with [01-1] along [01-3], in 50.7 Å² and 140 atoms; the film is strained by +2.8% and +2.8% in the plane and −1.3% along its normal", "values": {"electron_barrier_eV": 0.06, "hole_barrier_eV": 0.87, "work_of_separation_J_per_m2": 2.09, "shortest_distance_across_A": 1.91, "interface_dipole_eV": 0.17}, "standard_errors": {"electron_barrier_eV": 0.2, "hole_barrier_eV": 0.2, "interface_dipole_eV": 0.2}, "definitions": {"electron_barrier_eV": "The substrate's conduction edge less the Fermi level.", "hole_barrier_eV": "The Fermi level less the substrate's valence edge.", "work_of_separation_J_per_m2": "The energy to part the interface into two relaxed slabs, with the film still strained.", "shortest_distance_across_A": "The shortest distance between an atom of the substrate and one of the film.", "interface_dipole_eV": "How far joining raises the film's levels against the substrate's, from where a common vacuum level puts them.", "standard_errors": "Rough allowances for tied endings, a field in a slab, charge in r²SCAN's bands or a semimetal's gap on the k-mesh. They aren't statistical, and leave out the method's own error."}, "search": ["the learned potential PET-MAD, with D3's dispersion, relaxed 32 placings of 2 pairs of endings, and has a work of separation of 2.53 J/m² for this one", "ScN ends, before relaxing and in one cell of its face, in ScN, ScN at 2.3 Å", "V₃Sb ends, before relaxing and in one cell of its face, in V, V₂Sb at 1.2 Å, V at 2.4 Å"], "other_endings": ["in the same DFT with V₃Sb ending in V₂Sb, V at 1.2 Å, V₂Sb at 2.4 Å, which ranks 0.67 J/m² behind: electron barrier −0.01 eV, hole barrier 0.93 eV, dipole +0.74 eV and work of separation 1.29 J/m², with a bare work function of 4.03 eV for V₃Sb and V–N nearest across (its joined cell's furthest atom, of V, moved 0.90 Å; less sure, for charge in r²SCAN's own bands and a negative barrier)"], "bonding": "shortest distance across 1.91 Å (V–N, the film's atom first); contacts within 1.17 times their covalent radii and 0.7 Å of both atoms' shortest: V–N 7.9 per nm² at 1.91–2.31 Å, Sb–Sc 7.9 per nm² at 2.96–3.58 Å, V–Sc 3.9 per nm² at 3.22–3.23 Å", "structure": {"cell_A": [[3.184, 6.369, 0.0], [-6.369, 3.184, 0.0], [0.0, 0.0, 46.08]], "symbols": "Sc N Sc N Sc N Sc N Sc N Sc N Sc N Sc N Sc N Sc N Sc N Sc N Sc N Sc N Sc N Sc N Sc N Sc N Sc N Sc N Sc N Sc N Sc N Sc N Sc N Sc N Sc N Sc N Sc N Sc N Sc N Sc N Sc N Sc N Sc N Sc N Sc N Sc N Sc N Sc N Sc N Sc N Sc N Sc N Sc N Sc N Sc N Sc N Sc N Sc N V V Sb V V V Sb V V V Sb V V V Sb V V V Sb V V V Sb V V V Sb V V V Sb V V V Sb V V V Sb V", "substrate_atoms": 100, "positions_from_the_learned_potential_A": [[-1.59, 4.78, 6.69], [-3.18, 3.18, 6.66], [-3.18, 3.18, 8.86], [-1.59, 4.78, 8.84], [-1.59, 4.78, 11.08], [-3.18, 3.18, 11.08], [-3.18, 3.18, 13.33], [-1.59, 4.78, 13.33], [-1.59, 4.78, 15.58], [-3.18, 3.18, 15.58], [-3.18, 3.18, 17.83], [-1.59, 4.78, 17.83], [-1.59, 4.78, 20.09], [-3.18, 3.18, 20.09], [-3.18, 3.18, 22.29], [-1.6, 4.77, 22.33], [-1.6, 4.78, 24.51], [-3.18, 3.18, 24.6], [-3.18, 3.19, 26.78], [-1.56, 4.82, 26.96], [-1.59, 7.96, 6.69], [-3.18, 6.37, 6.66], [-3.18, 6.37, 8.86], [-1.59, 7.96, 8.84], [-1.59, 7.96, 11.08], [-3.18, 6.37, 11.08], [-3.18, 6.37, 13.33], [-1.59, 7.96, 13.33], [-1.59, 7.96, 15.58], [-3.18, 6.37, 15.58], [-3.18, 6.37, 17.83], [-1.59, 7.96, 17.83], [-1.59, 7.96, 20.09], [-3.18, 6.37, 20.09], [-3.19, 6.36, 22.29], [-1.59, 7.96, 22.33], [-1.58, 7.96, 24.51], [-3.16, 6.36, 24.54], [-3.21, 6.41, 26.68], [-1.62, 7.91, 26.96], [-4.78, 4.78, 6.69], [-3.18, 9.55, 6.66], [-6.37, 3.18, 8.86], [-4.78, 4.78, 8.84], [-4.78, 4.78, 11.08], [0.0, 0.0, 11.08], [-6.37, 3.18, 13.33], [-4.78, 4.78, 13.33], [-4.78, 4.78, 15.58], [-6.37, 3.18, 15.58], [-6.37, 3.18, 17.83], [-4.78, 4.78, 17.83], [-4.78, 4.78, 20.09], [-6.37, 3.18, 20.09], [-6.37, 3.19, 22.29], [-4.77, 4.78, 22.31], [-4.79, 4.76, 24.52], [-6.34, 3.18, 24.54], [-3.18, 9.47, 26.72], [-4.77, 4.79, 26.74], [1.59, 4.78, 6.69], [0.0, 3.18, 6.66], [0.0, 3.18, 8.86], [1.59, 4.78, 8.84], [1.59, 4.78, 11.08], [0.0, 3.18, 11.08], [0.0, 3.18, 13.33], [1.59, 4.78, 13.33], [1.59, 4.78, 15.58], [0.0, 3.18, 15.58], [0.0, 3.18, 17.83], [1.59, 4.78, 17.83], [1.59, 4.78, 20.09], [0.0, 3.18, 20.09], [-0.0, 3.18, 22.29], [1.59, 4.78, 22.29], [1.59, 4.78, 24.48], [-0.02, 3.19, 24.54], [-0.0, 3.27, 26.72], [1.59, 4.78, 26.56], [-1.59, 1.59, 6.69], [0.0, 6.37, 6.66], [0.0, 6.37, 8.86], [-1.59, 1.59, 8.84], [-1.59, 1.59, 11.08], [0.0, 6.37, 11.08], [0.0, 6.37, 13.33], [-1.59, 1.59, 13.33], [-1.59, 1.59, 15.58], [0.0, 6.37, 15.58], [0.0, 6.37, 17.83], [-1.59, 1.59, 17.83], [-1.59, 1.59, 20.09], [0.0, 6.37, 20.09], [0.0, 6.37, 22.29], [-1.6, 1.59, 22.31], [-1.58, 1.61, 24.52], [-0.02, 6.38, 24.54], [0.03, 6.33, 26.68], [-1.59, 1.58, 26.74], [-1.18, 5.06, 38.99], [-0.45, 2.87, 38.99], [1.57, 4.76, 39.42], [0.79, 7.16, 38.07], [0.39, 4.37, 36.85], [-3.58, 8.35, 36.86], [-1.59, 6.36, 36.74], [0.79, 7.16, 35.62], [-1.18, 5.15, 34.4], [-0.4, 2.8, 34.4], [1.6, 4.77, 34.4], [0.75, 7.14, 33.16], [0.4, 4.39, 31.97], [-3.59, 8.33, 31.96], [-1.59, 6.36, 31.82], [0.84, 7.14, 30.81], [-1.46, 5.16, 28.99], [-0.38, 2.94, 29.88], [1.6, 4.78, 29.35], [-1.5, 1.34, 28.63], [-5.96, 3.47, 38.99], [-2.04, 7.64, 38.99], [-3.2, 3.17, 39.42], [-3.98, 5.56, 38.07], [-4.38, 2.78, 36.85], [-1.98, 3.58, 36.86], [-0.0, 1.58, 36.74], [-3.98, 5.56, 35.62], [-5.96, 3.55, 34.4], [-2.0, 7.58, 34.4], [-3.18, 3.18, 34.4], [-3.93, 5.59, 33.16], [-4.42, 2.76, 32.05], [-1.95, 3.61, 32.05], [0.0, 1.59, 32.1], [-4.02, 5.59, 30.81], [-5.98, 3.42, 29.87], [-1.73, 7.57, 28.99], [-3.18, 3.18, 29.71], [-4.85, 5.03, 28.63]], "relaxed_positions_A": [[-1.59, 4.78, 6.69], [-3.18, 3.18, 6.66], [-3.18, 3.18, 8.86], [-1.59, 4.78, 8.84], [-1.59, 4.78, 11.08], [-3.18, 3.18, 11.08], [-3.18, 3.18, 13.33], [-1.59, 4.78, 13.33], [-1.59, 4.78, 15.58], [-3.18, 3.18, 15.58], [-3.18, 3.18, 17.83], [-1.59, 4.78, 17.83], [-1.59, 4.78, 20.09], [-3.18, 3.18, 20.09], [-3.18, 3.18, 22.32], [-1.59, 4.77, 22.34], [-1.61, 4.78, 24.55], [-3.18, 3.19, 24.61], [-3.19, 3.18, 26.83], [-1.55, 4.82, 26.93], [-1.59, 7.96, 6.69], [-3.18, 6.37, 6.66], [-3.18, 6.37, 8.86], [-1.59, 7.96, 8.84], [-1.59, 7.96, 11.08], [-3.18, 6.37, 11.08], [-3.18, 6.37, 13.33], [-1.59, 7.96, 13.33], [-1.59, 7.96, 15.58], [-3.18, 6.37, 15.58], [-3.18, 6.37, 17.83], [-1.59, 7.96, 17.83], [-1.59, 7.96, 20.09], [-3.18, 6.37, 20.09], [-3.18, 6.37, 22.32], [-1.59, 7.96, 22.34], [-1.58, 7.96, 24.55], [-3.17, 6.36, 24.57], [-3.18, 6.4, 26.74], [-1.63, 7.92, 26.91], [-4.78, 4.78, 6.69], [-3.18, 9.55, 6.66], [-6.37, 3.18, 8.86], [-4.78, 4.78, 8.84], [-4.78, 4.78, 11.08], [0.0, 0.0, 11.08], [-6.37, 3.18, 13.33], [-4.78, 4.78, 13.33], [-4.78, 4.78, 15.58], [-6.37, 3.18, 15.58], [-6.37, 3.18, 17.83], [-4.78, 4.78, 17.83], [-4.78, 4.78, 20.09], [-6.37, 3.18, 20.09], [-6.37, 3.19, 22.32], [-4.77, 4.78, 22.33], [-4.78, 4.77, 24.56], [-6.35, 3.19, 24.57], [-3.17, 9.45, 26.77], [-4.76, 4.8, 26.8], [1.59, 4.78, 6.69], [0.0, 3.18, 6.66], [0.0, 3.18, 8.86], [1.59, 4.78, 8.84], [1.59, 4.78, 11.08], [0.0, 3.18, 11.08], [0.0, 3.18, 13.33], [1.59, 4.78, 13.33], [1.59, 4.78, 15.58], [0.0, 3.18, 15.58], [0.0, 3.18, 17.83], [1.59, 4.78, 17.83], [1.59, 4.78, 20.09], [0.0, 3.18, 20.09], [-0.0, 3.18, 22.32], [1.59, 4.78, 22.31], [1.59, 4.78, 24.53], [-0.02, 3.18, 24.58], [-0.01, 3.29, 26.77], [1.59, 4.78, 26.63], [-1.59, 1.59, 6.69], [0.0, 6.37, 6.66], [0.0, 6.37, 8.86], [-1.59, 1.59, 8.84], [-1.59, 1.59, 11.08], [0.0, 6.37, 11.08], [0.0, 6.37, 13.33], [-1.59, 1.59, 13.33], [-1.59, 1.59, 15.58], [0.0, 6.37, 15.58], [0.0, 6.37, 17.83], [-1.59, 1.59, 17.83], [-1.59, 1.59, 20.09], [0.0, 6.37, 20.09], [0.0, 6.37, 22.32], [-1.59, 1.59, 22.33], [-1.59, 1.6, 24.56], [-0.02, 6.38, 24.57], [-0.0, 6.34, 26.73], [-1.61, 1.58, 26.8], [-1.19, 5.06, 39.11], [-0.45, 2.86, 39.11], [1.57, 4.76, 39.54], [0.79, 7.15, 38.19], [0.39, 4.37, 36.97], [-3.58, 8.35, 36.98], [-1.6, 6.36, 36.86], [0.79, 7.16, 35.74], [-1.18, 5.14, 34.51], [-0.4, 2.8, 34.52], [1.6, 4.77, 34.51], [0.77, 7.14, 33.28], [0.39, 4.37, 32.11], [-3.57, 8.35, 32.1], [-1.59, 6.36, 31.92], [0.85, 7.17, 30.91], [-1.39, 5.16, 29.16], [-0.38, 2.93, 29.95], [1.59, 4.77, 29.54], [-1.54, 1.31, 28.69], [-5.96, 3.47, 39.11], [-2.05, 7.64, 39.11], [-3.2, 3.17, 39.54], [-3.99, 5.56, 38.19], [-4.39, 2.78, 36.97], [-1.99, 3.58, 36.98], [-0.0, 1.58, 36.86], [-3.98, 5.56, 35.74], [-5.96, 3.55, 34.51], [-2.0, 7.58, 34.52], [-3.18, 3.18, 34.51], [-3.95, 5.58, 33.28], [-4.44, 2.76, 32.16], [-1.93, 3.6, 32.16], [-0.0, 1.59, 32.21], [-4.03, 5.56, 30.91], [-5.99, 3.44, 29.95], [-1.81, 7.55, 29.19], [-3.19, 3.18, 29.78], [-4.82, 5.06, 28.69]], "largest_force_eV_per_A": 0.031}, "notes_on_the_results": {"warnings": ["The Fermi level has reached r²SCAN's own conduction band, whose carriers hold it back, so the barriers are less sure. The edges are read just behind the relaxed atoms."]}, "run_times": ["structure search with the learned potential PET-MAD and D3 (140 atoms): 163 s on 16 vCPUs (Intel Xeon).", "r²SCAN+rVV10 potentials and edges of a bulk crystal in our DFT code (2 atoms): 3 s on 16 vCPUs (AMD EPYC).", "HSE06 band edges of a bulk crystal in our DFT code (2 atoms): 4 s on 16 vCPUs (AMD EPYC).", "r²SCAN+rVV10 relaxation of a slab in our DFT code, 5 runs (40 to 140 atoms): 90 to 368 s each on 16 vCPUs (AMD EPYC, Intel Xeon).", "r²SCAN+rVV10 single point of a slab in our DFT code, 2 runs (140 atoms): 305 to 380 s each on 60 vCPUs (Intel Xeon).", "r²SCAN+rVV10 single point of a slab in our DFT code, 3 runs (40 to 100 atoms): 52 to 137 s each on 16 vCPUs (AMD EPYC)."]}